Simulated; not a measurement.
{"material": "I-42m Cu₂ZnSiTe₄(001) on P-4m2 AlGaAs₂(100) [zincblende (110)]", "family": "junctions of semiconductors and insulators", "design": {"substrate": "AlGaAs2", "film": "Cu2ZnSiTe4", "fit": 1}, "method": "One abrupt interface between two stoichiometric slabs in vacuum, at 0 K, with the film strained to the substrate. Indices are on the axes of each space group's standard setting. Each crystal was relaxed beforehand in r²SCAN+rVV10 in VASP. The learned potential PET-MAD ranked its faces and endings, and with D3 chose the arrangement, and but for magnetic metals and some other magnets set the film's thinning and inner displacements and each slab's far face, which DFT holds as they are. r²SCAN+rVV10 in our DFT code (PAW, 480 eV, dipole correction) relaxed up to 6 Å on each side of the interface, and the same atoms of each slab alone, for up to three pairs of endings. The values are those of the pair with the highest work of separation less the cost of its two cuts, which is the potential's less what the bare slabs gain in DFT. Band edges are those of the unstrained bulk crystals in HSE06, plus any spin–orbit shift from r²SCAN in VASP, lined up by the atoms' potentials in each slab's middle, and followed to the interface along any field there.", "check_against_measurements": {"summary": "The valence offsets were compared with published measurements on 103 pairs, whatever face was measured, and the conduction offsets on 40, many of them derived from measured gaps. They were 0.91 and 0.93 eV off (root mean square). Half of the valence offsets were within 0.38 eV, but 19 missed by over 1 eV, and the worst by 3.9 eV. Sorted afterwards, those with a face that is said to be made neutral by a partly filled plane, or with a warning of a field, did no better than predicting no change, and those with a gap of over 6 eV were about 1.2 eV off. The work and the dipole are unchecked. About a fifth of the library was added after this comparison: most of its magnets, ordered alloys and semimetals, every crystal of over 24 atoms, and those with Pr, Nd or a noble gas.", "properties": {"valence offset": {"bar": "missed, with a mean error in a change of 0.92 eV, against a bar of 0.35 and 1.76 for predicting no change", "least_change_taken_as_resolved": "0.95 eV"}, "conduction offset": {"bar": "missed, with a mean error in a change of 0.70 eV, against a bar of 0.35 and 1.42 for predicting no change", "least_change_taken_as_resolved": "0.95 eV"}}}, "warnings": ["Under this face, AlGaAs₂'s ordered cell has planes with unlike shares of Ga and Al, where a random alloy's are alike. So its bare levels and the values belong to this ordering and ending, and needn't be the alloy's.", "AlGaAs₂ is a small ordered cell, which stands for a crystal whose mixed atoms are usually disordered. Its gap and band edges may differ from a random one's by a few tenths of an eV.", "Nothing tests how far the two crystals would react in time, or whether this interface could be grown. Other faces, endings or oxygen contents can give very different values."], "caution": "Some of these results are doubtful; see the notes after them.", "substrate": {"formula": "AlGaAs2", "space_group": "P-4m2", "lattice_lengths_A": [3.996, 3.996, 5.672], "face": "(100)", "cells_in_the_ending": 1, "outer_planes_before_relaxing": "AlAs, GaAs at 2.0 Å", "on_the_relaxed_bare_face": "each element's outermost atom lies at a depth of 0.0 Å for As, 0.7 Å for Al and 2.1 Å for Ga", "hse06_gap_eV": 1.75, "r2scan_rvv10_gap_without_spin_orbit_coupling_eV": 1.46, "spin_orbit_coupling_included": true, "bare_ionisation_energy_eV": 5.41, "bare_electron_affinity_eV": 3.66}, "film": {"formula": "Cu2ZnSiTe4", "space_group": "I-42m", "lattice_lengths_A": [5.952, 5.952, 11.845], "face": "(001)", "cells_in_the_ending": 1, "outer_planes_before_relaxing": "Cu, Te₂ at 1.4 Å, ZnSi at 3.0 Å (the cut goes through a plane of Cu₂, and leaves it partly filled, with Cu)", "on_the_relaxed_bare_face": "each element's outermost atom lies at a depth of 0.0 Å for Cu, 0.3 Å for Te, 1.8 Å for Zn and 1.9 Å for Si", "note": "The lattice lengths are the unstrained crystal's, and the bare levels the strained film's.", "hse06_gap_eV": 0.88, "r2scan_rvv10_gap_without_spin_orbit_coupling_eV": 0.5, "spin_orbit_coupling_included": true, "bare_ionisation_energy_eV": 4.62, "bare_electron_affinity_eV": 3.75}, "fit": "2 cells of Cu₂ZnSiTe₄(001) on 3 of AlGaAs₂(100), with [010] along [001], in 68.0 Å² and 136 atoms; the film is strained by +0.7% and −4.7% in the plane and +2.5% along its normal", "values": {"valence_offset_eV": 0.79, "conduction_offset_eV": -0.08, "work_of_separation_J_per_m2": 0.51, "shortest_distance_across_A": 2.32, "interface_dipole_eV": 0.01, "alignment": "between types I and II, as the two conduction edges are nearly level"}, "standard_errors": {}, "definitions": {"valence_offset_eV": "The film's valence edge less the substrate's.", "conduction_offset_eV": "The film's conduction edge less the substrate's.", "work_of_separation_J_per_m2": "The energy to part the interface into two relaxed slabs, with the film still strained.", "shortest_distance_across_A": "The shortest distance between an atom of the substrate and one of the film.", "interface_dipole_eV": "How far joining raises the film's levels against the substrate's, from where a common vacuum level puts them."}, "search": ["the learned potential PET-MAD, with D3's dispersion, relaxed 32 placings of 2 pairs of endings, and has a work of separation of 0.51 J/m² for this one", "AlGaAs₂ ends, before relaxing and in one cell of its face, in AlAs, GaAs at 2.0 Å", "Cu₂ZnSiTe₄ ends, before relaxing and in one cell of its face, in Cu, Te₂ at 1.4 Å, ZnSi at 3.0 Å (the cut goes through a plane of Cu₂, and leaves it partly filled, with Cu)", "AlGaAs₂'s indices are on its ordered cell's axes, and its (100) is the (110) face of its parent zincblende"], "other_endings": ["in the same DFT with AlGaAs₂ ending in GaAs, AlAs at 2.0 Å, which ranks 0.07 J/m² behind: valence offset +1.17 eV, conduction offset +0.30 eV, dipole +0.29 eV and work of separation 0.44 J/m², with a bare ionisation energy of 5.51 eV for AlGaAs₂ and Cu–As nearest across (its joined cell's furthest atom, of Cu, moved 0.64 Å)"], "bonding": "shortest distance across 2.32 Å (Cu–As, the film's atom first); contacts within 1.17 times their covalent radii and 0.7 Å of both atoms' shortest: Cu–As 2.9 per nm² at 2.32–2.40 Å, Cu–Al 1.5 per nm² at 2.57 Å", "structure": {"cell_A": [[0.0, 5.672, 0.0], [-11.988, 0.0, 0.0], [0.0, 0.0, 60.48]], "symbols": "Ga As Al As Ga As Al As Ga As Al As Ga As Al As Ga As Al As Ga As Al As Ga As Al As Ga As Al As Ga As Al As Ga As Al As Ga As Al As Ga As Al As Ga As Al As Ga As Al As Ga As Al As Ga As Al As Ga As Al As Ga As Al As Cu Te Te Zn Si Te Te Cu Cu Te Te Zn Si Te Te Cu Cu Te Te Zn Si Te Te Cu Cu Te Te Zn Si Te Te Cu Cu Te Te Zn Si Te Te Cu Cu Te Te Zn Si Te Te Cu Cu Te Te Zn Si Te Te Cu Cu Te Te Zn Si Te Te Cu", "substrate_atoms": 72, "positions_from_the_learned_potential_A": [[-7.99, 5.25, 7.46], [-6.0, 4.08, 6.77], [-5.99, 2.85, 8.9], [-7.99, 1.43, 9.02], [-7.99, 5.65, 11.02], [-5.99, 4.22, 10.98], [-5.99, 2.84, 13.0], [-7.99, 1.42, 13.0], [-7.99, 0.0, 15.0], [-5.99, 4.25, 15.0], [-5.99, 2.84, 16.99], [-7.99, 1.42, 16.99], [-7.99, 0.0, 18.99], [-5.99, 4.25, 18.99], [-5.99, 2.84, 20.99], [-7.99, 1.42, 20.99], [-7.99, 0.0, 22.99], [-5.99, 4.25, 22.99], [-6.01, 2.85, 25.0], [-7.99, 1.42, 25.01], [-8.0, 0.04, 27.05], [-6.01, 4.28, 27.04], [-5.93, 2.73, 28.91], [-7.95, 1.39, 29.13], [-4.0, 5.25, 7.46], [-2.0, 4.08, 6.77], [-2.0, 2.85, 8.9], [-4.0, 1.43, 9.02], [-3.99, 5.65, 11.02], [-2.0, 4.22, 10.98], [-2.0, 2.84, 13.0], [-4.0, 1.42, 13.0], [-4.0, 0.0, 15.0], [-2.0, 4.25, 15.0], [-2.0, 2.84, 16.99], [-4.0, 1.42, 16.99], [-4.0, 0.0, 18.99], [-2.0, 4.25, 18.99], [-2.0, 2.84, 20.99], [-4.0, 1.42, 20.99], [-4.0, 0.0, 22.99], [-2.0, 4.25, 22.99], [-2.0, 2.82, 24.95], [-4.01, 1.42, 24.98], [-3.99, 5.65, 26.95], [-1.98, 4.25, 26.94], [-1.9, 2.48, 28.56], [-3.97, 1.32, 28.98], [-0.0, 5.25, 7.46], [-9.99, 4.08, 6.77], [-9.99, 2.85, 8.9], [-0.0, 1.43, 9.02], [-11.98, 5.65, 11.02], [-9.99, 4.22, 10.98], [-9.99, 2.84, 13.0], [0.0, 1.42, 13.0], [0.0, 0.0, 15.0], [-9.99, 4.25, 15.0], [-9.99, 2.84, 16.99], [0.0, 1.42, 16.99], [0.0, 0.0, 18.99], [-9.99, 4.25, 18.99], [-9.99, 2.84, 20.99], [0.0, 1.42, 20.99], [0.0, 0.0, 22.99], [-9.99, 4.25, 22.99], [-9.97, 2.85, 24.98], [-11.98, 1.43, 24.97], [-0.01, 0.02, 26.96], [-9.99, 4.29, 26.99], [-10.04, 2.51, 28.61], [-11.96, 1.14, 29.14], [-0.86, 3.85, 53.71], [-2.47, 2.12, 53.45], [-5.2, 5.55, 53.45], [-3.85, 3.82, 51.92], [-0.84, 0.99, 51.85], [-2.3, 5.25, 50.3], [-5.39, 2.39, 50.3], [-3.84, 0.98, 48.84], [-0.84, 3.82, 48.82], [-5.3, 5.21, 47.35], [-2.39, 2.44, 47.36], [-0.85, 0.99, 45.79], [-3.84, 3.82, 45.8], [-5.29, 2.44, 44.23], [-2.39, 5.2, 44.23], [-0.85, 3.82, 42.76], [-3.84, 0.99, 42.75], [-2.3, 2.37, 41.28], [-5.38, 5.27, 41.29], [-3.84, 3.82, 39.71], [-0.84, 0.99, 39.72], [-2.29, 5.28, 38.15], [-5.39, 2.37, 38.15], [-3.84, 0.98, 36.69], [-0.84, 3.82, 36.67], [-5.32, 5.25, 35.16], [-2.4, 2.41, 35.18], [-6.93, 0.97, 33.53], [-3.84, 3.85, 33.63], [-5.46, 2.63, 32.03], [-2.2, 4.92, 32.06], [-3.87, 0.86, 31.27], [-6.85, 3.85, 53.71], [-8.46, 2.12, 53.45], [-11.2, 5.55, 53.45], [-9.84, 3.82, 51.92], [-6.84, 0.99, 51.85], [-8.29, 5.25, 50.3], [-11.38, 2.39, 50.3], [-9.84, 0.98, 48.84], [-6.84, 3.82, 48.82], [-11.29, 5.21, 47.35], [-8.38, 2.44, 47.36], [-6.84, 0.99, 45.79], [-9.83, 3.82, 45.8], [-11.29, 2.44, 44.23], [-8.39, 5.2, 44.23], [-6.84, 3.82, 42.76], [-9.84, 0.99, 42.75], [-8.3, 2.37, 41.28], [-11.38, 5.27, 41.29], [-9.84, 3.82, 39.71], [-6.84, 0.99, 39.72], [-8.29, 5.28, 38.15], [-11.38, 2.37, 38.15], [-9.84, 0.98, 36.69], [-6.84, 3.82, 36.67], [-11.3, 5.23, 35.24], [-8.36, 2.42, 35.23], [-0.83, 0.96, 33.58], [-9.81, 3.86, 33.74], [-11.31, 2.62, 32.16], [-8.39, 5.05, 32.05], [-9.63, 1.3, 30.85]], "relaxed_positions_A": [[-7.99, 5.25, 7.46], [-6.0, 4.08, 6.77], [-5.99, 2.85, 8.9], [-7.99, 1.43, 9.02], [-7.99, 5.65, 11.02], [-5.99, 4.22, 10.98], [-5.99, 2.84, 13.0], [-7.99, 1.42, 13.0], [-7.99, 0.0, 15.0], [-5.99, 4.25, 15.0], [-5.99, 2.84, 16.99], [-7.99, 1.42, 16.99], [-7.99, 0.0, 18.99], [-5.99, 4.25, 18.99], [-5.99, 2.84, 20.99], [-7.99, 1.42, 20.99], [-7.99, 0.0, 22.99], [-5.99, 4.25, 22.99], [-6.01, 2.85, 25.02], [-8.0, 1.41, 25.01], [-8.01, 0.04, 27.07], [-6.01, 4.29, 27.04], [-5.94, 2.74, 28.93], [-7.95, 1.4, 29.13], [-4.0, 5.25, 7.46], [-2.0, 4.08, 6.77], [-2.0, 2.85, 8.9], [-4.0, 1.43, 9.02], [-3.99, 5.65, 11.02], [-2.0, 4.22, 10.98], [-2.0, 2.84, 13.0], [-4.0, 1.42, 13.0], [-4.0, 0.0, 15.0], [-2.0, 4.25, 15.0], [-2.0, 2.84, 16.99], [-4.0, 1.42, 16.99], [-4.0, 0.0, 18.99], [-2.0, 4.25, 18.99], [-2.0, 2.84, 20.99], [-4.0, 1.42, 20.99], [-4.0, 0.0, 22.99], [-2.0, 4.25, 22.99], [-2.0, 2.81, 24.96], [-4.01, 1.42, 24.96], [-4.0, 5.67, 26.94], [-1.99, 4.26, 26.94], [-1.91, 2.49, 28.57], [-3.98, 1.35, 28.95], [-0.0, 5.25, 7.46], [-9.99, 4.08, 6.77], [-9.99, 2.85, 8.9], [-0.0, 1.43, 9.02], [-11.98, 5.65, 11.02], [-9.99, 4.22, 10.98], [-9.99, 2.84, 13.0], [0.0, 1.42, 13.0], [0.0, 0.0, 15.0], [-9.99, 4.25, 15.0], [-9.99, 2.84, 16.99], [0.0, 1.42, 16.99], [0.0, 0.0, 18.99], [-9.99, 4.25, 18.99], [-9.99, 2.84, 20.99], [0.0, 1.42, 20.99], [0.0, 0.0, 22.99], [-9.99, 4.25, 22.99], [-9.97, 2.85, 25.01], [-11.97, 1.43, 24.97], [-0.02, 0.03, 26.97], [-10.01, 4.28, 27.03], [-10.05, 2.55, 28.74], [-12.0, 1.15, 29.13], [-0.85, 3.82, 53.69], [-2.46, 2.09, 53.43], [-5.2, 5.52, 53.44], [-3.84, 3.8, 51.91], [-0.84, 0.96, 51.84], [-2.29, 5.23, 50.29], [-5.39, 2.37, 50.29], [-3.84, 0.96, 48.82], [-0.84, 3.8, 48.81], [-5.3, 5.18, 47.34], [-2.38, 2.41, 47.35], [-0.84, 0.96, 45.77], [-3.84, 3.8, 45.78], [-5.29, 2.42, 44.21], [-2.39, 5.18, 44.21], [-0.84, 3.79, 42.75], [-3.84, 0.96, 42.73], [-2.3, 2.35, 41.27], [-5.38, 5.25, 41.27], [-3.84, 3.8, 39.7], [-0.84, 0.96, 39.71], [-2.29, 5.25, 38.14], [-5.39, 2.34, 38.14], [-3.84, 0.96, 36.67], [-0.84, 3.8, 36.66], [-5.31, 5.22, 35.17], [-2.39, 2.38, 35.17], [-6.93, 0.93, 33.56], [-3.83, 3.82, 33.64], [-5.44, 2.58, 32.04], [-2.22, 4.92, 32.02], [-3.89, 0.83, 31.21], [-6.85, 3.82, 53.69], [-8.46, 2.09, 53.43], [-11.2, 5.52, 53.44], [-9.84, 3.8, 51.91], [-6.84, 0.96, 51.84], [-8.29, 5.23, 50.29], [-11.38, 2.37, 50.29], [-9.84, 0.96, 48.82], [-6.84, 3.8, 48.81], [-11.29, 5.18, 47.34], [-8.38, 2.41, 47.35], [-6.84, 0.96, 45.77], [-9.83, 3.8, 45.78], [-11.28, 2.42, 44.21], [-8.38, 5.18, 44.21], [-6.84, 3.79, 42.75], [-9.83, 0.96, 42.73], [-8.29, 2.35, 41.27], [-11.38, 5.25, 41.27], [-9.83, 3.8, 39.7], [-6.83, 0.96, 39.71], [-8.29, 5.25, 38.14], [-11.38, 2.34, 38.14], [-9.84, 0.96, 36.67], [-6.84, 3.8, 36.66], [-11.31, 5.21, 35.23], [-8.36, 2.39, 35.24], [-0.82, 0.94, 33.55], [-9.81, 3.82, 33.74], [-11.29, 2.6, 32.11], [-8.37, 5.01, 32.05], [-9.52, 1.29, 30.93]], "largest_force_eV_per_A": 0.01}, "notes_on_the_results": {"known_limit": "Our DFT code often warns that a k-mesh, which is shifted off Γ, lacks the crystal's symmetry. For 107 bulk crystals with that warning, the HSE06 gaps were within 0.1 eV of VASP's. Its effect on the slabs is untested. ", "warnings": ["Cu₂ZnSiTe₄'s bare levels, and so the dipole, are those of its partly filled plane, and may be far from a real surface's. So may the line-up, where the crystals hardly bond."]}, "run_times": ["structure search with the learned potential PET-MAD and D3 (136 atoms): 213 s on 16 vCPUs (AMD EPYC).", "r²SCAN+rVV10 potentials and edges of a bulk crystal in our DFT code, 2 runs (4 to 8 atoms): 7 to 8 s each on 16 vCPUs (AMD EPYC, Intel Xeon).", "HSE06 band edges of a bulk crystal in our DFT code, 2 runs (4 to 8 atoms): 9 to 17 s each on 16 vCPUs (AMD EPYC).", "r²SCAN+rVV10 relaxation of a slab in our DFT code, 5 runs (64 to 136 atoms): 44 to 1,304 s each on 16 vCPUs (AMD EPYC, Intel Xeon).", "r²SCAN+rVV10 single point of a slab in our DFT code, 5 runs (64 to 136 atoms): 36 to 199 s each on 16 vCPUs (AMD EPYC)."]}